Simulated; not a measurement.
{"formula": "CuTcF7", "space_group": "C2/c", "property": "effective masses", "method": {"name": "r²SCAN without spin–orbit coupling or phonons, as the bare bands' conductivity masses, averaged over each edge's carriers at 300 K", "program": "The DFT code and BoltzTraP2 26.3.1"}, "notes": ["A carrier's mass is the harmonic mean over directions.", "The distance to the next band is the least at one k-point, among the states within 0.1 eV of the edge.", "The moments are held in their order, which a real crystal may have lost at 300 K. Another order, even of nearly the same energy, can halve or double a heavy mass.", "Values are capped at 50 mₑ. A heavier mass is only rough, and the interpolation's noise can make it far too light.", "Coordinates of k are in the reciprocal axes of the conventional cell.", "The remaining notes are on the crystal's structure and ground state.", "r²SCAN can choose the wrong magnetic order, or give one to a crystal that really has none."], "caution": "Some of these results are doubtful; see the notes after them.", "values": {"electron_mass_mₑ": 37, "electron_masses_by_direction_mₑ": {"at 25° from the normal to the ab plane": 16, "along b": "over 50", "at 4° from [10−1]": "over 50"}, "electron_density_of_states_mass_mₑ": 21, "effective_density_of_conduction_states_at_300_K_per_cm3": 2.4e+21, "conduction_bottom_at": "zone-boundary point k = (0.5, 0.5, −0.5)", "distance_to_the_next_conduction_band_of_its_spin_eV": 0.78, "hole_mass_mₑ": 6.5, "hole_masses_by_direction_mₑ": {"normal to the bc plane": 4.3, "along b": 8.7, "along c": 8.7}, "hole_density_of_states_mass_mₑ": 8.5, "effective_density_of_valence_states_at_300_K_per_cm3": 6.3e+20, "valence_top_at": "zone-boundary point k = (0, 0, 0.5)", "distance_to_the_next_valence_band_of_its_spin_eV": 0.1}, "structure": {"cell": {"a": 12.87, "b": 6.891, "c": 7.098, "beta": 119.78}, "sites": [["Cu", "4a", 0, 0, 0], ["Tc", "4c", 0.25, 0.25, 0], ["F", "4e", 0, 0.0773, 0.25], ["F", "8f", 0.1198, 0.2043, 0.0586], ["F", "8f", 0.1429, 0.2193, 0.704], ["F", "8f", 0.2188, 0.4888, 0.4763]], "relaxed_in": "r²SCAN", "starting_structure": "a guess, made by putting other elements into another crystal's structure, and relaxing or resizing it with learned potentials"}, "ground_state": {"method": "r²SCAN", "program": "dft", "energy_above_hull_meV_per_atom": 0, "magnetic_order": "antiferromagnetic"}, "notes_on_the_results": {"notes": ["Electrons, whose edge lies at the zone-boundary point k = (0.5, 0.5, −0.5): 16.4 mₑ at 25° from the normal to the ab plane, 51 along b and 1600 at 4° from [10−1], with a harmonic mean of 36.9. Their density-of-states mass, with all bands and valleys, is 21.2 mₑ. At the edge's own wavevector, the next band of its spin lies 0.79 eV higher. Among the states within 0.1 eV of the edge, that vertical distance falls to about 0.78 eV.", "The gap of these bands, 0.55 eV, is well under HSE06's, 2.30, but HSE06 can overstate the gaps of such compounds, so either may be the nearer.", "The remaining notes are on the crystal's structure and ground state.", "The crystal's relaxation began in space group Imma with 18 atoms in the primitive cell, and didn't keep that symmetry.", "Without a U, the gap in r²SCAN of a compound with moments on an open d shell can be several times too narrow."], "on_the_method": {"known_error": "We have no test on magnets or on bands as narrow as its electrons' and holes', whose masses depend strongly on the functional, and whose real carriers often hop as small polarons."}}, "run_times": {"this_property": ["r²SCAN single point with band energies, 5 runs (18 atoms, 6×6×6 k-mesh, spin-polarised): from 57 s (bands at 91 k-points) to 95 s (bands at 320 k-points) on 16 vCPUs (Intel Xeon), summing to 6.2 min.", "BoltzTraP2, band interpolation and Boltzmann transport (18 atoms, 8 bands, 397 irreducible k-points): 8 s on 4 vCPUs (AMD EPYC).", "Together these used 1.7 vCPU-hours."]}}